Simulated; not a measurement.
{"material": "P6₃/mmc Zr(0001) on R-3m CdCN₂(01-12)", "family": "metals on semiconductors and insulators", "design": {"substrate": "CdCN2", "film": "Zr", "fit": 1}, "method": "One abrupt interface between two stoichiometric slabs in vacuum, at 0 K, with the film strained to the substrate. Indices are on the axes of each space group's standard setting. Each crystal was relaxed beforehand in r²SCAN+rVV10 in VASP. The learned potential PET-MAD ranked its faces and endings, and with D3 chose the arrangement, and but for magnetic metals and some other magnets set the film's thinning and inner displacements and each slab's far face, which DFT holds as they are. r²SCAN+rVV10 in our DFT code (PAW, 480 eV, dipole correction) relaxed up to 6 Å on each side of the interface, and the same atoms of each slab alone, for up to three pairs of endings. The values are those of the pair with the highest work of separation less the cost of its two cuts, which is the potential's less what the bare slabs gain in DFT. Band edges are those of the unstrained bulk crystals in HSE06, plus any spin–orbit shift from r²SCAN in VASP, lined up by the atoms' potentials in each slab's middle, and followed to the interface along any field there.", "check_against_measurements": {"summary": "The barriers were compared with published measurements on 249 pairs, whatever face was measured and with a pair's two barriers related by its measured gap, and were 0.45 eV off for electrons and 0.53 for holes (root mean square), with the largest misses on wide gaps. Their differences between two substrates under one metal beat predicting none, though for electrons only narrowly without the gaps of over 5 eV, but those between two metals on one substrate didn't: they were 0.44 eV off against 0.38, though 70% of those measured at 0.2 eV or more had the right sign. The works were compared with those of 62 pairs, mostly from liquid drops on ceramics or glass and then raised by 28% (the median by which the solid metals' calculated surface energies exceed their liquids' measured surface tensions), and were 0.76 J/m² too high on average, most of all on nitrides, SiC and diamond, and their differences were worse than predicting none (1.04 against 0.54 J/m²). The dipole is unchecked. Where two metals' barriers were calculated to differ by 0.65 eV or more, the measured difference was typically a third of that, so a ranking of metals is the calculation's, and may not hold in real contacts. The 25 electron barriers that were calculated at 0.6 eV or less, with 1.5 eV or more for holes, were 0.5 eV too low on average. About a fifth of the library was added after this comparison: most of its magnets, ordered alloys and semimetals, every crystal of over 24 atoms, and those with Pr, Nd or a noble gas. Eleven electron barriers with those metals, seven of them Cr's, were then 0.77 eV off, or 0.43 without Cr on BN, which was 2.2 eV too low. Three more were stopped unfinished.", "properties": {"electron barrier": {"bar": "missed, with an error in a change of substrate of 0.63 eV, against a bar of 0.40 and 1.31 for predicting no change", "least_change_taken_as_resolved": "0.65 eV"}, "hole barrier": {"bar": "missed, with an error in a change of substrate of 0.80 eV, against a bar of 0.40 and 1.71 for predicting no change", "least_change_taken_as_resolved": "0.8 eV"}}, "failed": {"a barrier's change between two metals on one substrate": "an error of 0.44 eV, against a bar of 0.40 and 0.38 for predicting no change", "work of separation": "an error in a change of 1.04 J/m², against a bar of 0.45 and 0.54 for predicting no change"}}, "known_limit": "Against measurements of liquid metals on crystals with a gap, this method's works of separation did worse than predicting no change. They are those of ideal, clean faces, and can be many times the measured ones, above all on diamond, SiC and nitrides. Our DFT code often warns that a k-mesh, which is shifted off Γ, lacks the crystal's symmetry. For 107 bulk crystals with that warning, the HSE06 gaps were within 0.1 eV of VASP's. Its effect on the slabs is untested.", "warnings": ["Nothing tests how far the two crystals would react in time, or whether this interface could be grown. Other faces, endings or oxygen contents can give very different values."], "caution": "Some of these results are doubtful; see the notes after them.", "substrate": {"formula": "CdCN2", "space_group": "R-3m", "lattice_lengths_A": [3.533, 3.533, 14.586], "face": "(01-12)", "cells_in_the_ending": 1, "outer_planes_before_relaxing": "N, CdC at 0.5 Å, N at 1.0 Å, N at 2.8 Å", "on_the_relaxed_bare_face": "each element's outermost atom lies at a depth of 0.0 Å for N, 0.3 Å for C and 0.4 Å for Cd", "hse06_gap_eV": 3.6, "r2scan_rvv10_gap_without_spin_orbit_coupling_eV": 2.73, "spin_orbit_coupling_included": true, "bare_ionisation_energy_eV": 5.71, "bare_electron_affinity_eV": 2.11}, "film": {"formula": "Zr", "space_group": "P6_3/mmc", "lattice_lengths_A": [3.236, 3.236, 5.14], "face": "(0001)", "cells_in_the_ending": 1, "outer_planes_before_relaxing": "Zr, Zr at 2.6 Å", "note": "The lattice lengths are the unstrained crystal's, and the bare levels the strained film's.", "bare_work_function_eV": 4.36}, "fit": "10 cells of Zr(0001) on 5 of CdCN₂(01-12), with [14-50] along [4-3-11], in 93.1 Å² and 190 atoms; the film is strained by +3.5% and −0.8% in the plane and −1.0% along its normal", "values": {"electron_barrier_eV": 1.27, "hole_barrier_eV": 2.33, "work_of_separation_J_per_m2": 3.14, "shortest_distance_across_A": 2.23, "interface_dipole_eV": 0.98}, "standard_errors": {}, "definitions": {"electron_barrier_eV": "The substrate's conduction edge less the Fermi level.", "hole_barrier_eV": "The Fermi level less the substrate's valence edge.", "work_of_separation_J_per_m2": "The energy to part the interface into two relaxed slabs, with the film still strained.", "shortest_distance_across_A": "The shortest distance between an atom of the substrate and one of the film.", "interface_dipole_eV": "How far joining raises the film's levels against the substrate's, from where a common vacuum level puts them."}, "search": ["the learned potential PET-MAD, with D3's dispersion, relaxed 32 placings, and has a work of separation of 3.15 J/m² for this one", "CdCN₂ ends, before relaxing and in one cell of its face, in N, CdC at 0.5 Å, N at 1.0 Å, N at 2.8 Å", "Zr ends, before relaxing and in one cell of its face, in Zr, Zr at 2.6 Å"], "other_endings": [], "bonding": "shortest distance across 2.23 Å (Zr–N, the film's atom first); contacts within 1.17 times their covalent radii and 0.7 Å of both atoms' shortest: Zr–N 16.1 per nm² at 2.23–2.34 Å, Zr–C 4.3 per nm² at 2.80–2.93 Å", "structure": {"cell_A": [[-7.066, 5.273, 0.0], [-3.533, -10.545, 0.0], [0.0, 0.0, 43.2]], "symbols": "N Cd C N N Cd C N N Cd C N N Cd C N N Cd C N N Cd C N N Cd C N N Cd C N N Cd C N N Cd C N N Cd C N N Cd C N N Cd C N N Cd C N N Cd C N N Cd C N N Cd C N N Cd C N N Cd C N N Cd C N N Cd C N N Cd C N N Cd C N N Cd C N N Cd C N N Cd C N N Cd C N N Cd C N N Cd C N N Cd C N N Cd C N N Cd C N N Cd C N N Cd C N N Cd C N Zr Zr Zr Zr Zr Zr Zr Zr Zr Zr Zr Zr Zr Zr Zr Zr Zr Zr Zr Zr Zr Zr Zr Zr Zr Zr Zr Zr Zr Zr Zr Zr Zr Zr Zr Zr Zr Zr Zr Zr Zr Zr Zr Zr Zr Zr Zr Zr Zr Zr", "substrate_atoms": 140, "positions_from_the_learned_potential_A": [[-5.3, -3.39, 6.63], [-7.06, -2.0, 7.03], [-5.3, -4.57, 6.94], [-5.3, -0.49, 7.28], [-3.53, -2.14, 9.38], [-5.3, -0.65, 9.71], [-7.07, -3.29, 9.79], [-7.06, -4.45, 10.19], [-5.3, -0.96, 12.08], [-7.07, -4.73, 12.55], [-5.3, -2.1, 12.55], [-5.3, -3.23, 13.03], [-3.53, -5.05, 14.9], [-5.3, -3.55, 15.37], [-7.07, -0.91, 15.37], [-7.07, -2.05, 15.85], [-5.3, -3.87, 17.72], [-7.07, -2.37, 18.19], [-5.3, -5.0, 18.19], [-5.3, -0.86, 18.67], [-3.55, -2.67, 20.5], [-5.34, -1.06, 20.96], [-7.06, -3.9, 21.13], [-7.11, -5.01, 21.7], [-5.23, -1.81, 23.07], [-7.17, -5.56, 23.94], [-5.34, -1.22, 24.1], [-5.43, -0.68, 25.24], [-5.3, 1.88, 6.63], [-7.06, 3.27, 7.03], [-5.3, 0.7, 6.94], [-8.83, -5.76, 7.28], [-7.07, -7.41, 9.38], [-8.83, -5.92, 9.71], [-7.07, 1.98, 9.79], [-7.06, 0.82, 10.19], [-8.83, -6.24, 12.08], [-7.07, 0.54, 12.55], [-5.3, 3.17, 12.55], [-5.3, 2.04, 13.03], [-3.53, 0.22, 14.9], [-5.3, 1.72, 15.37], [-7.07, 4.36, 15.37], [-7.07, 3.22, 15.85], [-5.3, 1.4, 17.72], [-7.07, 2.91, 18.19], [-5.3, 0.27, 18.19], [-8.83, -6.14, 18.67], [-3.49, 2.6, 20.48], [-8.87, -6.48, 20.94], [-7.19, 1.43, 21.08], [-7.29, 0.35, 21.7], [-5.31, 2.95, 22.99], [-8.41, 0.49, 23.8], [-5.78, 2.69, 24.05], [-6.19, 2.46, 25.23], [-1.76, -3.39, 6.63], [-3.53, -2.0, 7.03], [-1.76, -4.57, 6.94], [-1.76, -0.49, 7.28], [-7.07, 3.13, 9.38], [-1.77, -0.65, 9.71], [-3.53, -3.29, 9.79], [-3.53, -4.45, 10.19], [-1.77, -0.96, 12.08], [-3.53, -4.73, 12.55], [-1.77, -2.1, 12.55], [-1.77, -3.23, 13.03], [-7.07, 0.22, 14.9], [-1.77, -3.55, 15.37], [-3.53, -0.91, 15.37], [-3.53, -2.05, 15.85], [-1.77, -3.87, 17.72], [-3.53, -2.37, 18.19], [-1.77, -5.0, 18.19], [-1.77, -0.86, 18.67], [-7.08, 2.49, 20.49], [-1.79, -1.09, 20.94], [-3.61, -3.72, 21.12], [-3.68, -4.77, 21.78], [-1.7, -2.05, 22.97], [-4.48, -4.05, 23.91], [-2.03, -1.88, 24.09], [-2.31, -1.78, 25.33], [-5.3, -8.67, 6.63], [-7.06, -7.28, 7.03], [-1.76, 0.7, 6.94], [-5.3, -5.76, 7.28], [-3.53, -7.41, 9.38], [-5.3, -5.92, 9.71], [-3.53, 1.98, 9.79], [-3.53, 0.82, 10.19], [-5.3, -6.24, 12.08], [-3.53, 0.54, 12.55], [-5.3, -7.37, 12.55], [-5.3, -8.5, 13.03], [-3.53, -10.33, 14.9], [-5.3, -8.82, 15.37], [-7.07, -6.19, 15.37], [-7.07, -7.32, 15.85], [-5.3, -9.14, 17.72], [-7.07, -7.64, 18.19], [-1.77, 0.27, 18.19], [-5.3, -6.14, 18.67], [-3.49, -8.03, 20.49], [-5.26, -6.36, 20.94], [-3.48, 1.52, 21.06], [-3.47, 0.45, 21.69], [-4.98, -7.35, 22.99], [-3.03, 1.23, 23.88], [-4.46, -7.18, 24.05], [-3.99, -7.04, 25.22], [-8.83, -3.39, 6.63], [-3.53, -7.28, 7.03], [-8.83, -4.57, 6.94], [-8.83, -0.49, 7.28], [-7.07, -2.14, 9.38], [-8.83, -0.65, 9.71], [-3.53, -8.57, 9.79], [-3.53, -9.72, 10.19], [-8.83, -0.96, 12.08], [-3.53, -10.01, 12.55], [-8.83, -2.1, 12.55], [-8.83, -3.23, 13.03], [-7.07, -5.05, 14.9], [-8.83, -3.55, 15.37], [-3.53, -6.19, 15.37], [-3.53, -7.32, 15.85], [-8.83, -3.87, 17.72], [-3.53, -7.64, 18.19], [-8.83, -5.0, 18.19], [-8.83, -0.86, 18.67], [-7.01, -2.83, 20.55], [-8.83, -1.23, 20.95], [-3.48, -9.1, 21.06], [-3.49, -10.2, 21.64], [-8.69, -2.21, 23.0], [-10.38, -4.88, 23.92], [-8.27, -2.5, 24.07], [-7.91, -2.74, 25.26], [-4.6, -8.77, 36.57], [-9.82, -3.21, 34.17], [-4.61, -8.76, 31.58], [-9.85, -3.23, 28.96], [-4.66, -8.78, 26.5], [-4.25, 2.83, 36.57], [-5.93, -7.42, 34.17], [-4.26, 2.84, 31.58], [-5.96, -7.46, 28.97], [-4.31, 2.85, 26.5], [-5.31, -5.61, 36.57], [-3.46, -5.31, 34.17], [-5.32, -5.6, 31.58], [-3.51, -5.35, 29.02], [-5.31, -5.63, 26.48], [-2.84, -3.5, 36.57], [-8.05, 2.07, 34.17], [-2.84, -3.49, 31.58], [-8.07, 2.04, 28.99], [-2.83, -3.54, 26.55], [-7.43, 3.88, 36.57], [-9.11, -6.37, 34.17], [-7.44, 3.89, 31.58], [-5.58, 4.15, 29.0], [-7.45, 3.88, 26.52], [-8.49, -4.55, 36.57], [-6.64, -4.26, 34.17], [-8.5, -4.54, 31.58], [-6.66, -4.31, 29.0], [-8.51, -4.54, 26.5], [-6.02, -2.44, 36.57], [-4.16, -2.15, 34.17], [-6.02, -2.43, 31.58], [-4.19, -2.18, 29.0], [-6.07, -2.48, 26.52], [-3.54, -0.33, 36.57], [-1.69, -0.04, 34.17], [-3.55, -0.32, 31.58], [-1.7, -0.06, 29.03], [-3.56, -0.35, 26.52], [-9.2, -1.39, 36.57], [-7.34, -1.1, 34.17], [-9.2, -1.38, 31.58], [-7.37, -1.13, 29.0], [-9.24, -1.38, 26.49], [-6.72, 0.72, 36.57], [-4.87, 1.01, 34.17], [-6.73, 0.73, 31.58], [-4.9, 1.01, 28.98], [-6.71, 0.7, 26.48]], "relaxed_positions_A": [[-5.3, -3.39, 6.63], [-7.06, -2.0, 7.03], [-5.3, -4.57, 6.94], [-5.3, -0.49, 7.28], [-3.53, -2.14, 9.38], [-5.3, -0.65, 9.71], [-7.07, -3.29, 9.79], [-7.06, -4.45, 10.19], [-5.3, -0.96, 12.08], [-7.07, -4.73, 12.55], [-5.3, -2.1, 12.55], [-5.3, -3.23, 13.03], [-3.53, -5.05, 14.9], [-5.3, -3.55, 15.37], [-7.07, -0.91, 15.37], [-7.07, -2.05, 15.85], [-5.3, -3.87, 17.72], [-7.07, -2.37, 18.19], [-5.3, -5.0, 18.19], [-5.3, -0.86, 18.67], [-3.54, -2.69, 20.47], [-5.33, -1.11, 21.02], [-7.05, -3.9, 21.07], [-7.07, -5.01, 21.63], [-5.22, -1.92, 23.1], [-7.21, -5.5, 23.92], [-5.35, -1.24, 24.08], [-5.46, -0.65, 25.18], [-5.3, 1.88, 6.63], [-7.06, 3.27, 7.03], [-5.3, 0.7, 6.94], [-8.83, -5.76, 7.28], [-7.07, -7.41, 9.38], [-8.83, -5.92, 9.71], [-7.07, 1.98, 9.79], [-7.06, 0.82, 10.19], [-8.83, -6.24, 12.08], [-7.07, 0.54, 12.55], [-5.3, 3.17, 12.55], [-5.3, 2.04, 13.03], [-3.53, 0.22, 14.9], [-5.3, 1.72, 15.37], [-7.07, 4.36, 15.37], [-7.07, 3.22, 15.85], [-5.3, 1.4, 17.72], [-7.07, 2.91, 18.19], [-5.3, 0.27, 18.19], [-8.83, -6.14, 18.67], [-3.49, 2.57, 20.44], [-8.84, -6.52, 21.0], [-7.14, 1.42, 21.03], [-7.24, 0.34, 21.64], [-5.1, 2.93, 23.04], [-8.39, 0.54, 23.79], [-5.7, 2.68, 24.05], [-6.21, 2.49, 25.18], [-1.76, -3.39, 6.63], [-3.53, -2.0, 7.03], [-1.76, -4.57, 6.94], [-1.76, -0.49, 7.28], [-7.07, 3.13, 9.38], [-1.77, -0.65, 9.71], [-3.53, -3.29, 9.79], [-3.53, -4.45, 10.19], [-1.77, -0.96, 12.08], [-3.53, -4.73, 12.55], [-1.77, -2.1, 12.55], [-1.77, -3.23, 13.03], [-7.07, 0.22, 14.9], [-1.77, -3.55, 15.37], [-3.53, -0.91, 15.37], [-3.53, -2.05, 15.85], [-1.77, -3.87, 17.72], [-3.53, -2.37, 18.19], [-1.77, -5.0, 18.19], [-1.77, -0.86, 18.67], [-7.04, 2.5, 20.47], [-1.77, -1.14, 20.99], [-3.58, -3.77, 21.05], [-3.61, -4.83, 21.7], [-1.66, -2.18, 22.95], [-4.47, -4.09, 23.89], [-2.02, -1.94, 24.06], [-2.33, -1.77, 25.27], [-5.3, -8.67, 6.63], [-7.06, -7.28, 7.03], [-1.76, 0.7, 6.94], [-5.3, -5.76, 7.28], [-3.53, -7.41, 9.38], [-5.3, -5.92, 9.71], [-3.53, 1.98, 9.79], [-3.53, 0.82, 10.19], [-5.3, -6.24, 12.08], [-3.53, 0.54, 12.55], [-5.3, -7.37, 12.55], [-5.3, -8.5, 13.03], [-3.53, -10.33, 14.9], [-5.3, -8.82, 15.37], [-7.07, -6.19, 15.37], [-7.07, -7.32, 15.85], [-5.3, -9.14, 17.72], [-7.07, -7.64, 18.19], [-1.77, 0.27, 18.19], [-5.3, -6.14, 18.67], [-3.51, -8.04, 20.46], [-5.26, -6.42, 20.99], [-3.47, 1.48, 21.01], [-3.45, 0.42, 21.64], [-5.12, -7.44, 23.01], [-3.02, 1.24, 23.86], [-4.55, -7.21, 24.04], [-4.04, -7.04, 25.18], [-8.83, -3.39, 6.63], [-3.53, -7.28, 7.03], [-8.83, -4.57, 6.94], [-8.83, -0.49, 7.28], [-7.07, -2.14, 9.38], [-8.83, -0.65, 9.71], [-3.53, -8.57, 9.79], [-3.53, -9.72, 10.19], [-8.83, -0.96, 12.08], [-3.53, -10.01, 12.55], [-8.83, -2.1, 12.55], [-8.83, -3.23, 13.03], [-7.07, -5.05, 14.9], [-8.83, -3.55, 15.37], [-3.53, -6.19, 15.37], [-3.53, -7.32, 15.85], [-8.83, -3.87, 17.72], [-3.53, -7.64, 18.19], [-8.83, -5.0, 18.19], [-8.83, -0.86, 18.67], [-7.02, -2.82, 20.5], [-8.85, -1.22, 20.98], [-3.48, -9.12, 21.02], [-3.47, -10.22, 21.6], [-8.77, -2.26, 22.96], [-10.38, -4.84, 23.91], [-8.32, -2.49, 24.04], [-7.94, -2.71, 25.23], [-4.62, -8.75, 36.54], [-9.83, -3.19, 34.13], [-4.63, -8.74, 31.54], [-9.89, -3.19, 28.96], [-4.7, -8.77, 26.51], [-4.27, 2.85, 36.54], [-5.95, -7.4, 34.13], [-4.27, 2.86, 31.54], [-6.01, -7.43, 28.99], [-4.32, 2.88, 26.5], [-5.33, -5.59, 36.54], [-3.48, -5.3, 34.13], [-5.33, -5.58, 31.54], [-3.53, -5.34, 29.0], [-5.32, -5.6, 26.47], [-2.85, -3.48, 36.54], [-8.07, 2.09, 34.13], [-2.86, -3.47, 31.54], [-8.09, 2.07, 28.98], [-2.86, -3.52, 26.54], [-7.45, 3.9, 36.54], [-9.13, -6.35, 34.13], [-7.45, 3.91, 31.54], [-5.64, 4.17, 28.98], [-7.47, 3.91, 26.49], [-8.51, -4.53, 36.54], [-6.65, -4.24, 34.13], [-8.51, -4.52, 31.54], [-6.66, -4.29, 28.98], [-8.53, -4.52, 26.51], [-6.03, -2.42, 36.54], [-4.18, -2.13, 34.13], [-6.04, -2.41, 31.54], [-4.25, -2.14, 28.97], [-6.11, -2.45, 26.5], [-3.56, -0.31, 36.54], [-1.71, -0.02, 34.13], [-3.57, -0.3, 31.54], [-1.73, -0.05, 28.99], [-3.57, -0.34, 26.48], [-9.21, -1.37, 36.54], [-7.36, -1.08, 34.13], [-9.22, -1.36, 31.54], [-7.44, -1.11, 28.96], [-9.29, -1.35, 26.46], [-6.74, 0.74, 36.54], [-4.89, 1.03, 34.13], [-6.75, 0.75, 31.54], [-4.9, 1.02, 28.96], [-6.73, 0.72, 26.49]], "largest_force_eV_per_A": 0.06}, "notes_on_the_results": {"warnings": ["The joined cell has rearranged, moving an atom of N in CdCN₂ by 3.2 Å, and another search could end elsewhere.", "The crystals have begun to react or mix, and the values include that. These atoms have lost at least half of their shortest bonds to their own crystal, and are bonded to the other: 2 Cd of CdCN₂ (from N to Zr)."]}, "run_times": ["structure search with the learned potential PET-MAD and D3 (190 atoms): 535 s on 16 vCPUs (Intel Xeon).", "r²SCAN+rVV10 potentials and edges of a bulk crystal in our DFT code (4 atoms): 4 s on 16 vCPUs (AMD EPYC).", "HSE06 band edges of a bulk crystal in our DFT code (4 atoms): 6 s on 16 vCPUs (AMD EPYC).", "r²SCAN+rVV10 relaxation of a slab in our DFT code, 2 runs (140 to 190 atoms): 81 to 790 s each on 16 vCPUs (AMD EPYC, Intel Xeon).", "r²SCAN+rVV10 single point of a slab in our DFT code (190 atoms): 297 s on 60 vCPUs (Intel Xeon).", "r²SCAN+rVV10 single point of a slab in our DFT code (140 atoms): 181 s on 16 vCPUs (Intel Xeon).", "r²SCAN+rVV10 relaxation of a slab in our DFT code (50 atoms): 117 s on 16 vCPUs (Intel Xeon).", "r²SCAN+rVV10 single point of a slab in our DFT code (50 atoms): 194 s on 16 vCPUs (Intel Xeon)."]}